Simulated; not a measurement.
{"material": "P4/nmm LaCuOS(001) on P6₃/mmc SrCuAs(10-10)", "family": "junctions of semiconductors and insulators", "design": {"substrate": "SrCuAs", "film": "LaCuOS", "fit": 1}, "method": "One abrupt interface between two stoichiometric slabs in vacuum, at 0 K, with the film strained to the substrate. Indices are on the axes of each space group's standard setting. Each crystal was relaxed beforehand in r²SCAN+rVV10 in VASP. The learned potential PET-MAD ranked its faces and endings, and with D3 chose the arrangement, and but for magnetic metals and some other magnets set the film's thinning and inner displacements and each slab's far face, which DFT holds as they are. r²SCAN+rVV10 in our DFT code (PAW, 480 eV, dipole correction) relaxed up to 6 Å on each side of the interface, and the same atoms of each slab alone, for up to three pairs of endings. The values are those of the pair with the highest work of separation less the cost of its two cuts, which is the potential's less what the bare slabs gain in DFT. Band edges are those of the unstrained bulk crystals in HSE06, plus any spin–orbit shift from r²SCAN in VASP, lined up by the atoms' potentials in each slab's middle, and followed to the interface along any field there.", "check_against_measurements": {"summary": "The valence offsets were compared with published measurements on 103 pairs, whatever face was measured, and the conduction offsets on 40, many of them derived from measured gaps. They were 0.91 and 0.93 eV off (root mean square). Half of the valence offsets were within 0.38 eV, but 19 missed by over 1 eV, and the worst by 3.9 eV. Sorted afterwards, those with a face that is said to be made neutral by a partly filled plane, or with a warning of a field, did no better than predicting no change, and those with a gap of over 6 eV were about 1.2 eV off. The work and the dipole are unchecked. About a fifth of the library was added after this comparison: most of its magnets, ordered alloys and semimetals, every crystal of over 24 atoms, and those with Pr, Nd or a noble gas.", "properties": {"valence offset": {"bar": "missed, with a mean error in a change of 0.92 eV, against a bar of 0.35 and 1.76 for predicting no change", "least_change_taken_as_resolved": "0.95 eV"}, "conduction offset": {"bar": "missed, with a mean error in a change of 0.70 eV, against a bar of 0.35 and 1.42 for predicting no change", "least_change_taken_as_resolved": "0.95 eV"}}}, "warnings": ["Nothing tests how far the two crystals would react in time, or whether this interface could be grown. Other faces, endings or oxygen contents can give very different values."], "caution": "Some of these results are doubtful; see the notes after them.", "substrate": {"formula": "SrCuAs", "space_group": "P6_3/mmc", "lattice_lengths_A": [4.242, 4.242, 8.512], "face": "(10-10)", "cells_in_the_ending": 1, "outer_planes_before_relaxing": "Cu, As at 1.2 Å, Sr₂ at 2.4 Å", "on_the_relaxed_bare_face": "each element's outermost atom lies at a depth of 0.0 Å for Cu, 0.8 Å for As and 2.1 Å for Sr", "hse06_gap_eV": 0.52, "r2scan_rvv10_gap_without_spin_orbit_coupling_eV": 0.11, "spin_orbit_coupling_included": true, "bare_ionisation_energy_eV": 3.52, "bare_electron_affinity_eV": 3.0}, "film": {"formula": "LaCuOS", "space_group": "P4/nmm", "lattice_lengths_A": [3.965, 3.965, 8.464], "face": "(001)", "cells_in_the_ending": 1, "outer_planes_before_relaxing": "Cu, S at 1.3 Å, La at 3.0 Å (the cut goes through a plane of Cu₂, and leaves it partly filled, with Cu)", "on_the_relaxed_bare_face": "each element's outermost atom lies at a depth of 0.0 Å for S, 1.1 Å for Cu, 3.9 Å for La and 5.2 Å for O", "note": "The lattice lengths are the unstrained crystal's, and the bare levels the strained film's.", "hse06_gap_eV": 2.86, "r2scan_rvv10_gap_without_spin_orbit_coupling_eV": 1.91, "spin_orbit_coupling_included": true, "bare_ionisation_energy_eV": 5.85, "bare_electron_affinity_eV": 2.99}, "fit": "5 cells of LaCuOS(001) on 2 of SrCuAs(10-10), with [2-10] along [1-210], in 72.2 Å² and 192 atoms; the film is strained by −4.0% and −4.3% in the plane and +4.4% along its normal", "values": {"valence_offset_eV": -1.12, "conduction_offset_eV": 1.21, "work_of_separation_J_per_m2": 1.23, "shortest_distance_across_A": 2.18, "interface_dipole_eV": 1.2, "alignment": "straddling (type I), with the lower conduction edge in SrCuAs and the higher valence edge in SrCuAs"}, "standard_errors": {}, "definitions": {"valence_offset_eV": "The film's valence edge less the substrate's.", "conduction_offset_eV": "The film's conduction edge less the substrate's.", "work_of_separation_J_per_m2": "The energy to part the interface into two relaxed slabs, with the film still strained.", "shortest_distance_across_A": "The shortest distance between an atom of the substrate and one of the film.", "interface_dipole_eV": "How far joining raises the film's levels against the substrate's, from where a common vacuum level puts them."}, "search": ["the learned potential PET-MAD, with D3's dispersion, relaxed 32 placings, and has a work of separation of 1.40 J/m² for this one", "SrCuAs ends, before relaxing and in one cell of its face, in Cu, As at 1.2 Å, Sr₂ at 2.4 Å", "LaCuOS ends, before relaxing and in one cell of its face, in Cu, S at 1.3 Å, La at 3.0 Å (the cut goes through a plane of Cu₂, and leaves it partly filled, with Cu)"], "other_endings": [], "bonding": "shortest distance across 2.18 Å (S–Cu, the film's atom first); contacts within 1.17 times their covalent radii and 0.7 Å of both atoms' shortest: S–Cu 4.2 per nm² at 2.18–2.45 Å, Cu–As 4.2 per nm² at 2.35–2.44 Å, Cu–Cu 5.5 per nm² at 2.58–2.92 Å, Cu–Sr 4.2 per nm² at 3.19–3.60 Å", "structure": {"cell_A": [[8.484, 0.0, 0.0], [0.0, 8.512, 0.0], [0.0, 0.0, 64.0]], "symbols": "Cu As Sr Sr Cu As Cu As Sr Sr Cu As Cu As Sr Sr Cu As Cu As Sr Sr Cu As Cu As Sr Sr Cu As Cu As Sr Sr As Cu Cu As Sr Sr Cu As Cu As Sr Sr Cu As Cu As Sr Sr Cu As Cu As Sr Sr Cu As Cu As Sr Sr Cu As Cu As Sr Sr As Cu Cu S La O O La S Cu Cu S La O O La S Cu Cu S La O O La S Cu Cu S La O O La S Cu Cu S La O O La S Cu Cu S La O O La S Cu Cu S La O O La S Cu Cu S La O O La S Cu Cu S La O O La S Cu Cu S La O O La S Cu Cu S La O O La S Cu Cu S La O O La S Cu Cu S La O O La S Cu Cu S La O O La S Cu Cu S La O O La S Cu", "substrate_atoms": 72, "positions_from_the_learned_potential_A": [[2.12, 6.38, 7.52], [8.48, 6.38, 8.35], [2.12, 0.02, 9.62], [2.12, 4.23, 9.62], [4.24, 6.38, 10.79], [4.24, 2.13, 10.74], [2.12, 2.13, 12.01], [2.12, 6.38, 12.0], [0.0, 0.0, 13.23], [0.0, 4.26, 13.23], [2.12, 6.38, 14.45], [2.12, 2.13, 14.45], [0.0, 2.13, 15.68], [0.0, 6.38, 15.68], [2.12, 0.0, 16.9], [2.12, 4.26, 16.9], [4.24, 6.38, 18.13], [4.24, 2.13, 18.13], [2.12, 2.13, 19.35], [2.12, 6.38, 19.35], [0.0, 0.0, 20.58], [0.0, 4.26, 20.58], [2.12, 6.38, 21.8], [2.12, 2.13, 21.8], [0.0, 2.13, 23.03], [0.0, 6.38, 23.03], [2.13, 8.49, 24.27], [2.11, 4.29, 24.26], [4.25, 6.4, 25.52], [4.24, 2.13, 25.41], [2.1, 2.18, 26.5], [2.13, 6.38, 26.74], [0.05, 0.07, 27.93], [0.0, 4.49, 28.4], [2.26, 2.25, 28.81], [1.59, 1.38, 30.81], [6.36, 6.38, 7.52], [4.24, 6.38, 8.35], [6.37, 0.02, 9.62], [6.36, 4.23, 9.62], [8.48, 6.38, 10.79], [0.0, 2.13, 10.74], [6.36, 2.13, 12.01], [6.36, 6.38, 12.0], [4.24, 0.0, 13.23], [4.24, 4.26, 13.23], [6.36, 6.38, 14.45], [6.36, 2.13, 14.45], [4.24, 2.13, 15.68], [4.24, 6.38, 15.68], [6.36, 0.0, 16.9], [6.36, 4.26, 16.9], [8.48, 6.38, 18.13], [8.48, 2.13, 18.13], [6.36, 2.13, 19.35], [6.36, 6.38, 19.35], [4.24, 0.0, 20.58], [4.24, 4.26, 20.58], [6.36, 6.38, 21.8], [6.36, 2.13, 21.8], [4.24, 2.13, 23.03], [4.24, 6.38, 23.03], [6.36, 8.48, 24.26], [6.37, 4.27, 24.27], [0.01, 6.35, 25.54], [8.47, 2.12, 25.42], [6.35, 2.07, 26.56], [6.37, 6.36, 26.73], [4.23, 8.21, 28.34], [4.32, 4.25, 27.86], [6.3, 1.95, 28.89], [4.4, 2.18, 30.21], [8.44, 4.89, 56.48], [0.8, 3.19, 55.59], [6.74, 4.05, 53.83], [8.44, 4.9, 52.51], [7.59, 2.35, 52.51], [0.8, 3.2, 51.17], [6.74, 4.05, 49.54], [8.44, 4.9, 48.11], [7.59, 2.35, 48.11], [0.8, 3.2, 46.68], [6.74, 4.05, 45.02], [8.44, 4.9, 43.69], [7.59, 2.34, 43.69], [0.8, 3.2, 42.36], [6.74, 4.05, 40.7], [8.44, 4.9, 39.27], [7.59, 2.35, 39.27], [0.8, 3.2, 37.84], [6.73, 4.04, 36.2], [8.44, 4.91, 34.91], [7.58, 2.35, 34.87], [0.79, 3.23, 33.56], [6.82, 4.17, 31.75], [7.67, 2.37, 30.74], [1.65, 1.49, 56.48], [2.5, 8.3, 55.59], [8.44, 0.64, 53.83], [1.65, 1.49, 52.51], [0.8, 7.45, 52.51], [2.5, 8.3, 51.17], [8.44, 0.64, 49.54], [1.65, 1.5, 48.11], [0.8, 7.45, 48.11], [2.5, 8.3, 46.68], [8.44, 0.64, 45.02], [1.65, 1.49, 43.69], [0.8, 7.45, 43.69], [2.5, 8.3, 42.36], [8.44, 0.64, 40.7], [1.65, 1.5, 39.27], [0.8, 7.45, 39.27], [2.5, 8.3, 37.84], [8.44, 0.64, 36.18], [1.65, 1.49, 34.87], [0.82, 7.44, 34.86], [2.52, 8.28, 33.53], [8.43, 0.56, 31.98], [0.29, 7.13, 30.73], [5.05, 3.19, 56.48], [5.9, 1.49, 55.59], [3.35, 2.35, 53.83], [5.05, 3.2, 52.51], [4.2, 0.64, 52.51], [5.89, 1.49, 51.17], [3.35, 2.35, 49.54], [5.04, 3.2, 48.11], [4.2, 0.64, 48.11], [5.89, 1.5, 46.68], [3.35, 2.35, 45.02], [5.04, 3.2, 43.69], [4.19, 0.64, 43.69], [5.89, 1.49, 42.36], [3.35, 2.35, 40.7], [5.04, 3.2, 39.27], [4.2, 0.64, 39.27], [5.89, 1.5, 37.84], [3.35, 2.36, 36.16], [5.05, 3.21, 34.84], [4.21, 0.63, 34.87], [5.88, 1.5, 33.53], [3.33, 2.34, 32.13], [6.66, 0.04, 30.44], [6.74, 8.3, 56.48], [7.59, 6.6, 55.59], [5.05, 7.45, 53.83], [6.74, 8.3, 52.51], [5.89, 5.75, 52.51], [7.59, 6.6, 51.17], [5.04, 7.45, 49.54], [6.74, 8.31, 48.11], [5.89, 5.75, 48.11], [7.59, 6.6, 46.68], [5.04, 7.45, 45.02], [6.74, 8.3, 43.69], [5.89, 5.75, 43.69], [7.59, 6.6, 42.36], [5.04, 7.45, 40.7], [6.74, 8.31, 39.27], [5.89, 5.75, 39.27], [7.59, 6.6, 37.84], [5.05, 7.45, 36.2], [6.74, 8.3, 34.86], [5.89, 5.75, 34.86], [7.58, 6.58, 33.57], [4.97, 7.51, 31.58], [6.49, 6.09, 30.67], [3.35, 6.6, 56.48], [4.2, 4.89, 55.59], [1.65, 5.75, 53.83], [3.35, 6.6, 52.51], [2.5, 4.05, 52.51], [4.2, 4.9, 51.17], [1.65, 5.75, 49.54], [3.35, 6.6, 48.11], [2.5, 4.05, 48.11], [4.2, 4.9, 46.68], [1.65, 5.75, 45.02], [3.35, 6.6, 43.69], [2.5, 4.05, 43.69], [4.19, 4.9, 42.36], [1.65, 5.75, 40.7], [3.35, 6.6, 39.27], [2.5, 4.05, 39.27], [4.2, 4.9, 37.84], [1.67, 5.76, 36.2], [3.37, 6.59, 34.84], [2.51, 4.07, 34.85], [4.21, 4.92, 33.48], [1.76, 5.73, 31.59], [2.29, 3.85, 30.61]], "relaxed_positions_A": [[2.12, 6.38, 7.52], [8.48, 6.38, 8.35], [2.12, 0.02, 9.62], [2.12, 4.23, 9.62], [4.24, 6.38, 10.79], [4.24, 2.13, 10.74], [2.12, 2.13, 12.01], [2.12, 6.38, 12.0], [0.0, 0.0, 13.23], [0.0, 4.26, 13.23], [2.12, 6.38, 14.45], [2.12, 2.13, 14.45], [0.0, 2.13, 15.68], [0.0, 6.38, 15.68], [2.12, 0.0, 16.9], [2.12, 4.26, 16.9], [4.24, 6.38, 18.13], [4.24, 2.13, 18.13], [2.12, 2.13, 19.35], [2.12, 6.38, 19.35], [0.0, 0.0, 20.58], [0.0, 4.26, 20.58], [2.12, 6.38, 21.8], [2.12, 2.13, 21.8], [0.0, 2.13, 23.03], [0.0, 6.38, 23.03], [2.13, 8.49, 24.27], [2.11, 4.28, 24.26], [4.25, 6.39, 25.5], [4.24, 2.13, 25.42], [2.1, 2.19, 26.53], [2.13, 6.37, 26.72], [0.07, 0.06, 27.91], [-0.0, 4.48, 28.41], [2.29, 2.27, 28.84], [1.51, 1.39, 30.77], [6.36, 6.38, 7.52], [4.24, 6.38, 8.35], [6.37, 0.02, 9.62], [6.36, 4.23, 9.62], [8.48, 6.38, 10.79], [0.0, 2.13, 10.74], [6.36, 2.13, 12.01], [6.36, 6.38, 12.0], [4.24, 0.0, 13.23], [4.24, 4.26, 13.23], [6.36, 6.38, 14.45], [6.36, 2.13, 14.45], [4.24, 2.13, 15.68], [4.24, 6.38, 15.68], [6.36, 0.0, 16.9], [6.36, 4.26, 16.9], [8.48, 6.38, 18.13], [8.48, 2.13, 18.13], [6.36, 2.13, 19.35], [6.36, 6.38, 19.35], [4.24, 0.0, 20.58], [4.24, 4.26, 20.58], [6.36, 6.38, 21.8], [6.36, 2.13, 21.8], [4.24, 2.13, 23.03], [4.24, 6.38, 23.03], [6.36, 8.49, 24.26], [6.38, 4.26, 24.26], [0.01, 6.35, 25.52], [8.47, 2.12, 25.43], [6.36, 2.07, 26.56], [6.39, 6.36, 26.71], [4.25, 8.28, 28.19], [4.34, 4.28, 27.88], [6.33, 1.96, 28.88], [4.42, 2.13, 30.21], [8.43, 4.9, 56.57], [0.79, 3.2, 55.67], [6.73, 4.05, 53.91], [8.43, 4.9, 52.6], [7.57, 2.35, 52.59], [0.79, 3.2, 51.26], [6.73, 4.05, 49.62], [8.42, 4.91, 48.19], [7.58, 2.35, 48.19], [0.79, 3.2, 46.77], [6.73, 4.05, 45.1], [8.42, 4.9, 43.77], [7.57, 2.35, 43.77], [0.79, 3.2, 42.44], [6.73, 4.05, 40.78], [8.42, 4.91, 39.35], [7.58, 2.35, 39.35], [0.79, 3.2, 37.93], [6.71, 4.04, 36.28], [8.42, 4.91, 34.98], [7.56, 2.36, 34.93], [0.77, 3.24, 33.61], [6.8, 4.2, 31.8], [7.62, 2.39, 30.8], [1.64, 1.49, 56.57], [2.49, 8.3, 55.67], [8.43, 0.65, 53.91], [1.64, 1.5, 52.6], [0.79, 7.46, 52.59], [2.48, 8.31, 51.26], [8.42, 0.65, 49.62], [1.64, 1.5, 48.19], [0.79, 7.46, 48.19], [2.48, 8.31, 46.77], [8.42, 0.65, 45.1], [1.64, 1.5, 43.77], [0.79, 7.46, 43.77], [2.48, 8.31, 42.44], [8.42, 0.65, 40.78], [1.64, 1.5, 39.35], [0.79, 7.46, 39.35], [2.48, 8.31, 37.93], [8.42, 0.65, 36.25], [1.63, 1.5, 34.92], [0.8, 7.45, 34.94], [2.49, 8.28, 33.58], [8.4, 0.58, 32.02], [0.22, 7.18, 30.78], [5.03, 3.2, 56.57], [5.88, 1.49, 55.67], [3.34, 2.35, 53.91], [5.03, 3.2, 52.6], [4.18, 0.65, 52.59], [5.88, 1.5, 51.26], [3.33, 2.35, 49.62], [5.03, 3.2, 48.19], [4.18, 0.65, 48.19], [5.88, 1.5, 46.77], [3.33, 2.35, 45.1], [5.03, 3.2, 43.77], [4.18, 0.65, 43.77], [5.88, 1.5, 42.44], [3.33, 2.35, 40.78], [5.03, 3.2, 39.35], [4.18, 0.65, 39.35], [5.88, 1.5, 37.93], [3.33, 2.36, 36.23], [5.02, 3.22, 34.9], [4.18, 0.64, 34.93], [5.86, 1.51, 33.59], [3.31, 2.34, 32.13], [6.51, 0.11, 30.45], [6.73, 8.3, 56.57], [7.58, 6.6, 55.67], [5.03, 7.46, 53.91], [6.73, 8.31, 52.6], [5.88, 5.75, 52.59], [7.57, 6.61, 51.26], [5.03, 7.46, 49.62], [6.73, 8.31, 48.19], [5.88, 5.76, 48.19], [7.57, 6.61, 46.77], [5.03, 7.46, 45.1], [6.73, 8.31, 43.77], [5.88, 5.75, 43.77], [7.57, 6.61, 42.44], [5.03, 7.46, 40.78], [6.73, 8.31, 39.35], [5.88, 5.76, 39.35], [7.57, 6.61, 37.93], [5.02, 7.46, 36.27], [6.72, 8.31, 34.93], [5.86, 5.75, 34.93], [7.57, 6.58, 33.65], [4.94, 7.48, 31.62], [6.44, 6.1, 30.67], [3.34, 6.6, 56.57], [4.18, 4.9, 55.67], [1.64, 5.76, 53.91], [3.34, 6.61, 52.6], [2.48, 4.05, 52.59], [4.18, 4.9, 51.26], [1.64, 5.76, 49.62], [3.33, 6.61, 48.19], [2.49, 4.05, 48.19], [4.18, 4.9, 46.77], [1.64, 5.76, 45.1], [3.33, 6.61, 43.77], [2.48, 4.05, 43.77], [4.18, 4.9, 42.44], [1.64, 5.76, 40.78], [3.33, 6.61, 39.35], [2.49, 4.05, 39.35], [4.18, 4.9, 37.93], [1.66, 5.76, 36.27], [3.35, 6.6, 34.9], [2.49, 4.08, 34.9], [4.19, 4.92, 33.53], [1.68, 5.72, 31.6], [2.27, 3.85, 30.63]], "largest_force_eV_per_A": 0.025}, "notes_on_the_results": {"warnings": ["In the slab of LaCuOS, the elements' potentials have shifted from the bulk's by amounts that differ by 0.44 eV, and their mean places its edges.", "LaCuOS's bare levels, and so the dipole, are those of its partly filled plane, and may be far from a real surface's. So may the line-up, where the crystals hardly bond.", "The joined cell has next to no gap in r²SCAN, so the offsets depend on how the states there are filled.", "The joined cell has rearranged, moving an atom of Cu in SrCuAs by 1.7 Å and an atom of Cu in LaCuOS by 2.4 Å, and another search could end elsewhere.", "The crystals have begun to react or mix, and the values include that. These atoms have lost at least half of their shortest bonds to their own crystal, and are bonded to the other: 1 Cu of SrCuAs (from As to S).", "Alone, the slab of LaCuOS has rearranged, moving an atom of Cu by 2.7 Å, much as in the joined cell. Its bare levels are that slab's, and the work is measured against it."]}, "run_times": ["structure search with the learned potential PET-MAD and D3 (192 atoms): 355 s on 16 vCPUs (AMD EPYC).", "r²SCAN+rVV10 potentials and edges of a bulk crystal in our DFT code, 2 runs (6 to 8 atoms): 4 to 8 s each on 16 vCPUs (AMD EPYC).", "HSE06 band edges of a bulk crystal in our DFT code, 2 runs (6 to 8 atoms): 9 to 10 s each on 16 vCPUs (AMD EPYC).", "r²SCAN+rVV10 relaxation of a slab in our DFT code, 3 runs (72 to 192 atoms): 97 to 1,356 s each on 16 vCPUs (Intel Xeon).", "r²SCAN+rVV10 single point of a slab in our DFT code (192 atoms): 997 s on 60 vCPUs (Intel Xeon).", "r²SCAN+rVV10 single point of a slab in our DFT code, 2 runs (72 to 120 atoms): 149 to 276 s each on 16 vCPUs (Intel Xeon)."]}